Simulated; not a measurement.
{"film": "amorphous In–Ga–Zn oxide (In:Ga:Zn = 1:4:1)", "defect": "one added O", "series": "Added O atoms in amorphous In–Ga–Zn oxide (In:Ga:Zn = 1:4:1), from site to site", "method": "Plane-wave PAW DFT in our DFT code, at the one k-point (¼, ¼, ¼) and at the film's own fixed lattice. r²SCAN found the structures, with the middle of a smooth cutoff at 330 eV in the searches and then at 540 eV. HSE06, DD-PBE0 and HISS are single points at those structures, at 510 eV. DD-PBE0 has 1/ε∞ = 0.294 of exact exchange, by the film's calculated ε∞, and HISS is a double range-separated hybrid. An even number of electrons was relaxed without spin, and then tested for a lower magnetic state in r²SCAN, but in the hybrids only at a peroxide's saddles with a narrow gap. \"HSE06, relaxed\" is no single point, but has each structure converged again in HSE06. At each charge DFT relaxed starting structures about the site. Where a first round of those gave a form of the wanted sort, with an even number of electrons, a learned potential proposed more. The lowest form of that sort was taken, which needn't be the lowest in the cell. Where hops were searched, it then settled, step by step, into any lower minimum that it reaches with its charge kept, either over less than 0.2 eV or, if that minimum is no hop away, by a way no higher than its lowest hop. The film wasn't annealed about it. At −2 the added O is an oxide ion like the rest, and is taken to be the one that is left over when all O are matched to the perfect film's sites by the least movement. At 0 two O are bonded, as a peroxide. The first starts lay within about 3.5 Å of the chosen O, and were followed wherever they relaxed to. The charge −1, which has one hole within 4.2 Å of the added O, was searched from their forms. A single hole counts as trapped if two atoms have at least 0.45 of its spin in r²SCAN, by Hirshfeld's moments. r²SCAN tends to spread a hole, and to distort the film too little about it. It may find none where a hybrid would, and the hybrids' single points may bind one too weakly. That, or a missed form, would make the correlation energy U too low. So a hole was also relaxed in HSE06 directly, with the metals pushed back from one O near the defect, and the spin set there. It began from r²SCAN's lowest minimum, or from the form with no hole, and r²SCAN's starts may include its result. In \"HSE06, relaxed\", levels and comparisons between sites take the lower of the two forms, unless that hole went over 4.2 Å away. Where it's over 0.1 eV the lower, those comparisons leave out the other methods' values that involve this charge, as a film's means always do. They leave out those values in every method where HSE06's hole didn't stay at the defect, and r²SCAN's lies over 0.2 eV above one that spread or went elsewhere. A hop moves the defect by over 1.5 Å, or changes which anions are bonded to each other. It keeps its charge all the way, and in r²SCAN has a barrier back of at least 0.15 eV. Ways on which the charge leaves for a band weren't aimed at, and don't count. An oxide ion often moves by pushing on the next, so any O within 3 Å of it may make that move. But where the spare's own place moves no more than 1.5 Å, it's called a rearrangement, and isn't ranked among the ion's hops. A peroxide's paths were searched without spin, so a lower one on which its two holes part would be missed. A hop's barrier is r²SCAN's highest saddle over the start, with no zero-point energy or correction for images. Where it has several, those within 0.1 eV of that one were tested too, and some lower ones, as where its prefactor is large. So was every saddle at which a peroxide's bond is over 1.6 Å long, or shared with a third O, as the hybrids raise those. Its rate adds the waiting time over any of them that lengthens the wait by a quarter or more in some method. An untested one may still be the slowest. A rate is along that one way, and counts no time in any minimum but the start. A hop's end may fall further. A single hop may be undone, so these aren't the activation energies of diffusion. Climbing-image nudged elastic bands (NEBs) ran towards the likeliest neighbouring minima. A saddle was sought at each hump, and any that converged was relaxed down both sides, until saddles, or NEBs with no hump, joined the two ends, or a few rounds had run. The lowest hops found are given, with each sort of end in turn. Rates are from harmonic transition-state theory with quantum modes and no thermal expansion, times Skodje and Truhlar's tunnelling factor for a parabolic barrier. A prefactor is one saddle's rate divided by exp(−barrier/kT), so it includes the zero-point energy, which the barrier leaves out. Every method's rate has r²SCAN's prefactor, in which any other mode within 15 cm⁻¹ of zero counts as 15. The modes are the whole cell's, at the lower cutoff. Structures and charges are r²SCAN's. A way that was still unjoined after a few rounds of NEBs was dropped, unless those put it under every joined hop, in which case more were run. In, Ga and Zn count as bonded to O, F or N within 2.65, 2.35 and 2.5 Å, and to Cl within 0.35 more. Two anions are bonded within 2.1 Å, or 2.3 with Cl. A metal's count of O leaves out an added O₂. Its bond to O is broken or made if it passes that length by 0.15 Å on both sides.", "film's_making": "The film is modelled by 8 cubic, periodic and stoichiometric cells of 174 atoms, with no surface and no hydrogen of their own. A learned potential cooled each from a melt, at 10 K/ps from 1,900 to 700 K, at no pressure. r²SCAN relaxed the cells to zero pressure, though a cube keeps a shear stress of about 1 GPa, and aged them: it put a vacancy (neutral, and +2) or a proton at each O, or a hydride beside each metal atom, relaxed, undid that and relaxed again, and kept any form that was over 0.04 eV lower with no O–O or metal–metal bond. A wider search can still find lower ones. A sputtered or ALD film isn't made so, and its structure may differ.", "known_errors": "At 14 sites of seven such defects in two compositions, r²SCAN's search was repeated with about twice the starts and paths. Two, of F and Cl in an O's place, found lower starts and hadn't ended. Of the others' 14 lowest barriers, eight stayed within 0.05 eV, and six fell, by 3 to 23%, so a lower hop is often missed. Converged again in cells four times as large, in r²SCAN at the lower cutoff, 13 barriers moved by 0.06 eV (root mean square; 4% of their mean), and one of them by about 20%. Another, which moves 26 atoms, didn't converge there. At the same structures, 94 r²SCAN barriers, none of them O₂'s, differed in VASP by 0.05 eV (root mean square; 4% of their mean), and the oxide ion's by 9%. Against the RPA at the same structures, 131 barriers of F, Cl, N₂ and the oxide ion differed by 8% in r²SCAN, 4% in HSE06, 5% in DD-PBE0 and 14% in HISS (root mean squares, over their mean of 1.3 eV). But 31 of a peroxide were on average 5% under the RPA's in r²SCAN, and 28% over it in HSE06, 33% in DD-PBE0 and 55% in HISS. These defects' prefactors weren't tested, and nor was the harmonic approximation.", "lab_check": "We know of no measured barrier or rate that is surely this defect's, so these values are unchecked.", "cell": {"atoms": "In12 Ga48 Zn12 O102", "side_Å": 12.91, "film's_density_g/cm³": 5.53}, "site": "cell 1, site 95, an O that was chosen at random, apart from its cell's others", "charges": [{"charge": "−2", "start": {"it_is": "an oxide ion", "its_anions": [{"atom": "O", "its_metals_(and_how_many_O_each_has)": "Ga at 1.85 Å (5 O), Ga at 2.00 Å (5 O), Zn at 2.15 Å (5 O), In at 2.59 Å (5 O)", "Bader_charge_e": -1.33}]}, "other_charges'_lowest_forms,_with_electrons_at_the_conduction_edge": {"0": {"away_Å": 4.6, "over_this_start,_with_that_move_but_no_barrier_eV": {"r²SCAN": 2.37, "HSE06": 2.73, "DD-PBE0": 3.7, "HISS": 3.63, "HSE06, relaxed": 2.81}}, "−1": {"away_Å": 0.2, "over_this_start,_with_that_move_but_no_barrier_eV": {"r²SCAN": 1.2, "HSE06": 1.55, "DD-PBE0": 2.02, "HISS": 1.94, "HSE06, relaxed": 1.56}}}, "search": "22 relaxations at neighbouring places, 20 NEBs and 20 saddles, some of which may be the same", "hops": [{"hop": "the spare oxide ion moves on", "the_spare's_place_moves,_whichever_O_takes_it,_by_Å": 2.49, "saddles_on_the_way": 2, "film's_change": {"furthest_move": "O by 2.49 Å", "move_over_0.5_Å": "3 O", "bonds_broken": "2 Ga–O", "bonds_made": "3 Ga–O"}, "saddle": {"its_unstable_mode_moves_most": "O", "moving_O's_metals": "Ga at 1.89 Å (5 O), Ga at 2.00 Å (5 O), Zn at 2.21 Å (5 O)", "atoms_within_3.5_Å_of_the_moving_O_xyz": "O 0.00 0.00 0.00; Ga -1.64 0.43 -0.83; Ga 1.61 -0.86 0.82; Zn -0.76 0.52 2.01; Ga -0.15 -2.31 -1.09; O 1.61 -1.74 -0.99; O 0.52 -0.84 2.40; O -1.96 1.57 0.70; O -1.54 -1.28 -1.86; O 2.80 0.74 0.54; O -1.40 1.60 -2.26; Ga 2.01 2.49 -0.09; Ga 0.26 1.48 -2.99; O 1.68 2.08 -2.02; O -1.03 -3.23 0.28", "imaginary_wavenumber_cm⁻¹": 124}, "end": {"it_is": "an oxide ion", "its_anions": [{"atom": "O", "its_metals_(and_how_many_O_each_has)": "Ga at 1.89 Å (5 O), Ga at 1.95 Å (5 O), Ga at 2.12 Å (5 O), Zn at 2.48 Å (5 O)", "Bader_charge_e": -1.35}]}, "end_over_the_start_eV": {"r²SCAN": 1.07, "HSE06": 1.08, "DD-PBE0": 1.14, "HISS": 1.3, "HSE06, relaxed": 1.08}, "barrier_eV": {"r²SCAN": 1.27, "HSE06": 1.32, "DD-PBE0": 1.4, "HISS": 1.61, "HSE06, relaxed": 1.32}, "barrier's_range_across_methods": {"eV": 0.34, "percent_of_their_mean": 25}, "zero-point_change_eV": -0.07, "rates": {"100 °C": {"prefactor_THz": 30.0, "log10_of_the_rate_per_second": {"r²SCAN": -3.6, "HSE06": -4.4, "DD-PBE0": -5.4, "HISS": -8.2, "HSE06, relaxed": -4.4}, "range_in_decades": 4.6}, "250 °C": {"prefactor_THz": 21.0, "log10_of_the_rate_per_second": {"r²SCAN": 1.1, "HSE06": 0.6, "DD-PBE0": -0.2, "HISS": -2.2, "HSE06, relaxed": 0.6}, "range_in_decades": 3.3}, "400 °C": {"prefactor_THz": 18.0, "log10_of_the_rate_per_second": {"r²SCAN": 3.8, "HSE06": 3.3, "DD-PBE0": 2.8, "HISS": 1.2, "HSE06, relaxed": 3.3}, "range_in_decades": 2.6}}}, {"hop": "the spare oxide ion moves on", "the_spare's_place_moves,_whichever_O_takes_it,_by_Å": 4.71, "saddles_on_the_way": 3, "film's_change": {"furthest_move": "O by 2.26 Å", "move_over_0.5_Å": "5 O", "bonds_broken": "2 In–O, 4 Ga–O and 2 Zn–O", "bonds_made": "1 In–O and 4 Ga–O"}, "saddle": {"its_unstable_mode_moves_most": "O", "moving_O's_metals": "Zn at 1.89 Å (5 O), Ga at 1.89 Å (5 O), In at 2.04 Å (6 O)", "atoms_within_3.5_Å_of_the_moving_O_xyz": "O 0.00 0.00 0.00; Zn -0.91 -1.64 0.15; Ga -1.13 1.37 -0.65; In 1.65 1.16 -0.26; O -2.47 0.00 -0.64; O 0.16 2.50 0.58; O 0.33 -1.87 1.82; O 0.11 1.79 -2.02; Zn 2.02 -1.75 0.74; O 2.40 0.04 1.52; O -0.65 -2.09 -1.87; O 2.47 -1.05 -1.13; Zn 0.77 -0.20 2.95; Ga 1.16 -1.76 -2.24; O -0.64 1.36 3.14", "imaginary_wavenumber_cm⁻¹": 74}, "end": {"it_is": "an oxide ion", "its_anions": [{"atom": "O", "its_metals_(and_how_many_O_each_has)": "Ga at 1.86 Å (5 O), Zn at 1.86 Å (4 O), In at 2.17 Å (6 O)", "Bader_charge_e": -1.28}]}, "end_over_the_start_eV": {"r²SCAN": 1.15, "HSE06": 1.24, "DD-PBE0": 1.28, "HISS": 1.41, "HSE06, relaxed": 1.23}, "barrier_eV": {"r²SCAN": 1.45, "HSE06": 1.59, "DD-PBE0": 1.67, "HISS": 1.85, "HSE06, relaxed": 1.59}, "barrier's_range_across_methods": {"eV": 0.4, "percent_of_their_mean": 25}, "zero-point_change_eV": -0.08, "rates": {"100 °C": {"prefactor_THz": 65.0, "log10_of_the_rate_per_second": {"r²SCAN": -5.7, "HSE06": -7.7, "DD-PBE0": -8.7, "HISS": -11.2, "HSE06, relaxed": -7.7}, "range_in_decades": 5.4}, "250 °C": {"prefactor_THz": 45.0, "log10_of_the_rate_per_second": {"r²SCAN": -0.3, "HSE06": -1.7, "DD-PBE0": -2.4, "HISS": -4.2, "HSE06, relaxed": -1.7}, "range_in_decades": 3.9}, "400 °C": {"prefactor_THz": 39.0, "log10_of_the_rate_per_second": {"r²SCAN": 2.7, "HSE06": 1.7, "DD-PBE0": 1.1, "HISS": -0.3, "HSE06, relaxed": 1.6}, "range_in_decades": 3.0}}}], "barriers_of_the_other_hops_that_were_found,_in_r²SCAN_at_the_lower_cutoff_eV": [1.48, 1.81, 1.83], "notes": ["In r²SCAN, another charge's lowest form lies under the top of every hop that was found, so it may sooner change its charge. Doing so in place may take more."]}, {"charge": "0", "start": {"it_is": "a peroxide ion", "bonds": ["O–O at 1.471 Å"], "its_anions": [{"atom": "O", "its_metals_(and_how_many_O_each_has)": "Ga at 1.92 Å (4 O), Ga at 1.95 Å (6 O)", "Bader_charge_e": -0.75}, {"atom": "O", "its_metals_(and_how_many_O_each_has)": "Zn at 2.07 Å (4 O), In at 2.25 Å (5 O)", "Bader_charge_e": -0.67}]}, "other_charges'_lowest_forms,_with_electrons_at_the_conduction_edge": {"−1": {"away_Å": 4.7, "over_this_start,_with_that_move_but_no_barrier_eV": {"r²SCAN": -1.17, "HSE06": -1.18, "DD-PBE0": -1.68, "HISS": -1.7, "HSE06, relaxed": -1.25}}, "−2": {"away_Å": 4.6, "over_this_start,_with_that_move_but_no_barrier_eV": {"r²SCAN": -2.37, "HSE06": -2.73, "DD-PBE0": -3.7, "HISS": -3.63, "HSE06, relaxed": -2.81}}}, "search": "36 relaxations at neighbouring places, 14 NEBs and 20 saddles, some of which may be the same", "hops": [{"hop": "the O–O bond passes to another pair of O", "saddles_on_the_way": 1, "film's_change": {"furthest_move": "O by 2.16 Å", "move_over_0.5_Å": "2 O", "bonds_broken": "1 In–O and 1 Zn–O", "bonds_made": "1 In–O and 1 Zn–O"}, "saddle": {"its_unstable_mode_moves_most": "O", "bonds": ["O–O at 1.780 Å", "O–O at 2.005 Å"], "its_anions": [{"atom": "O", "its_metals_(and_how_many_O_each_has)": "Zn at 1.98 Å (4 O), In at 2.16 Å (5 O), In at 2.19 Å (6 O)", "Bader_charge_e": -0.96}, {"atom": "O", "its_metals_(and_how_many_O_each_has)": "Ga at 1.82 Å (4 O), Ga at 1.89 Å (6 O), Zn at 2.30 Å (5 O)", "Bader_charge_e": -1.14}, {"atom": "O", "its_metals_(and_how_many_O_each_has)": "Zn at 2.06 Å (5 O), In at 2.14 Å (6 O)", "Bader_charge_e": -0.65}], "moving_O's_metals": "Zn at 2.06 Å (5 O), In at 2.14 Å (6 O)", "atoms_within_3.5_Å_of_the_moving_O_xyz": "O 0.00 0.00 0.00; O 0.55 -0.54 -1.61; O -0.37 0.83 1.78; Zn -1.85 -0.57 0.71; In 2.12 0.14 -0.24; Zn -0.46 -2.24 -1.64; O 2.18 1.93 0.69; O -2.14 -2.00 -0.63; In -0.73 0.63 -2.89; Ga 0.65 2.42 1.80; O -0.47 3.17 0.34; Ga -2.14 2.49 -0.02; O -3.00 1.07 0.77; O -2.10 1.84 -1.82; O -1.66 -1.50 2.48; O 2.51 -0.77 2.13; Ga -0.93 0.02 3.32", "imaginary_wavenumber_cm⁻¹": 268}, "end": {"it_is": "a peroxide ion", "bonds": ["O–O at 1.517 Å"], "its_anions": [{"atom": "O", "its_metals_(and_how_many_O_each_has)": "Zn at 2.14 Å (5 O), In at 2.18 Å (5 O), In at 2.29 Å (5 O)", "Bader_charge_e": -0.74}, {"atom": "O", "its_metals_(and_how_many_O_each_has)": "Ga at 1.91 Å (5 O), Zn at 2.40 Å (5 O)", "Bader_charge_e": -0.7}]}, "end_over_the_start_eV": {"r²SCAN": 0.42, "HSE06": 0.43, "DD-PBE0": 0.42, "HISS": 0.42, "HSE06, relaxed": 0.41}, "barrier_eV": {"r²SCAN": 1.19, "HSE06": 1.47, "DD-PBE0": 1.54, "HISS": 1.71, "HSE06, relaxed": 1.49}, "barrier's_range_across_methods": {"eV": 0.51, "percent_of_their_mean": 35}, "zero-point_change_eV": -0.03, "rates": {"100 °C": {"prefactor_THz": 8.7, "log10_of_the_rate_per_second": {"r²SCAN": -3.2, "HSE06": -6.9, "DD-PBE0": -7.8, "HISS": -10.1, "HSE06, relaxed": -7.1}, "range_in_decades": 6.9}, "250 °C": {"prefactor_THz": 7.6, "log10_of_the_rate_per_second": {"r²SCAN": 1.4, "HSE06": -1.3, "DD-PBE0": -1.9, "HISS": -3.6, "HSE06, relaxed": -1.4}, "range_in_decades": 4.9}, "400 °C": {"prefactor_THz": 7.2, "log10_of_the_rate_per_second": {"r²SCAN": 3.9, "HSE06": 1.8, "DD-PBE0": 1.3, "HISS": 0.1, "HSE06, relaxed": 1.7}, "range_in_decades": 3.8}}}], "barriers_of_the_other_hops_that_were_found,_in_r²SCAN_at_the_lower_cutoff_eV": [1.56, 2.11, 2.15, 2.2, 2.27, 2.28], "notes": ["In r²SCAN, HSE06, DD-PBE0, HISS and relaxed HSE06, another charge's lowest form lies under the top of every hop that was found, so it may sooner change its charge in a film that has free electrons. Doing so in place may take more."]}], "note_on_the_runs": "A run of rough relaxations has up to four, with the time of all and the steps of the longest.", "run_times": ["rough r²SCAN relaxations of a search, in our DFT code, 15 runs (175 atoms): 494 to 1,366 s each on 4 vCPUs (AMD EPYC, Intel Xeon).", "rough r²SCAN bands, with their saddles and descents, in our DFT code, 34 runs (175 atoms): 186 to 3,679 s each on 4 vCPUs (AMD EPYC, AMD EPYC 9755, Intel Xeon).", "r²SCAN saddle search and single point, in our DFT code, 3 runs (175 atoms): 246 to 525 s each on 8 vCPUs (AMD EPYC 9755, Intel Xeon).", "single points in HSE06, DD-PBE0, HISS, with the search for lower states, in our DFT code, 6 runs (175 atoms): 38 to 59 s each on one H100.", "HSE06 saddle search and single point, in our DFT code, 3 runs (175 atoms): 27 to 36 s each on one H100.", "r²SCAN relaxation and single point, in our DFT code, 3 runs (175 atoms): 231 to 479 s each on 8 vCPUs (Intel Xeon).", "HSE06 relaxation and single point, in our DFT code, 3 runs (175 atoms): 21 to 27 s each on one H100.", "the whole cell's rough r²SCAN force constants, by finite differences, in our DFT code, 5 runs (175 atoms): 179 to 213 s each on one H100."]}